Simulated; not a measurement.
{"series": "Adsorption of MoO2Cl2 on GaN(10-10)", "what_changes": "how the surface is ended", "about": "These values are gathered from the members' own records, and the series may have further members that aren't given here. A pair of members is compared in the methods that have both. The methods disagree on it if two put it in opposite orders, each by more than any stated margin, and it's otherwise too close to tell if one is within that margin. Signs are counted likewise. A percentage is null where the mean size is within the margin. Agreement between methods doesn't show that they're right.", "quantities": [{"quantity": "adsorption energy, in eV", "methods_and_checks": ["Plane-wave PAW DFT, with one adsorbate in a periodic slab's cell. A learned potential proposed the poses, r²SCAN+rVV10 relaxed the best, and the other functionals took its lowest structure, which they relaxed again on metals and left as it was elsewhere, so another form may be lower in them. Each value is for the lowest structure found in which the adsorbate stays whole, counted from the clean slab and the free adsorbate, and is negative for binding. A member that reacted in every start, or in effect in its lowest structure, is missing. Reactions weren't searched for and no barrier was calculated, so a member with no remark on a lower product may be only metastable too. Members can also differ in their cell, as each one's coverage shows, and unlike surfaces in their slab's thickness and in how fully they're ended."], "members": [{"member": "bare GaN(10-10)", "note": "1.0 per nm²; Mo bonded to the surface's N at 1.95 Å, with 1 Mo–Cl bond much stretched; the search also met a lower product of a reaction, at -3.60 eV in r²SCAN+rVV10; its class is unchecked against measurements; its own record has a doubt", "r²SCAN+rVV10": -3.07, "rev-vdW-DF2": -2.6, "RPBE-D3": -2.7, "HSE06-D3": -3.33, "ωB97M-V": -3.06}, {"member": "GaN(10-10), with one F on each top Ga and one H on each top N", "note": "1.0 per nm²; Mo bonded to the surface's F at 2.37 Å, hydrogen-bonded; the search also met a lower product of a reaction, at -1.23 eV in r²SCAN+rVV10; its class is unchecked against measurements", "r²SCAN+rVV10": -1.1, "rev-vdW-DF2": -0.77, "RPBE-D3": -0.8, "HSE06-D3": -1.16, "ωB97M-V": -1.2}, {"member": "GaN(10-10), with one NH₂ on each top Ga and one H on each top N", "note": "1.0 per nm²; Mo bonded to the surface's N at 2.22 Å, hydrogen-bonded; its class is unchecked against measurements", "r²SCAN+rVV10": -1.74, "rev-vdW-DF2": -1.44, "RPBE-D3": -1.57, "HSE06-D3": -1.91, "ωB97M-V": -1.78}, {"member": "GaN(10-10), with one OH on each top Ga and one H on each top N", "note": "1.0 per nm²; Mo bonded to the surface's O at 2.31 Å, hydrogen-bonded; its class is unchecked against measurements", "r²SCAN+rVV10": -1.67, "rev-vdW-DF2": -1.34, "RPBE-D3": -1.33, "HSE06-D3": -1.78, "ωB97M-V": -1.81}], "agreement": {"margin": 0.05, "all methods": {"on_each_member's_sign": {"agree": 4, "disagree": 0}, "on_each_pair's_order": {"agree": 5, "disagree": 0, "too_close_to_tell": 1}}, "rev-vdW-DF2 against r²SCAN+rVV10": {"on_each_member's_sign": {"agree": 4, "disagree": 0}, "on_each_pair's_order": {"agree": 6, "disagree": 0}, "mean_difference": 0.357, "mean_absolute_difference_as_percent_of_the_mean_size": 18.9, "mean_absolute_difference_in_changes_between_members_as_percent_of_their_mean_size": 8.5}, "RPBE-D3 against r²SCAN+rVV10": {"on_each_member's_sign": {"agree": 4, "disagree": 0}, "on_each_pair's_order": {"agree": 6, "disagree": 0}, "mean_difference": 0.295, "mean_absolute_difference_as_percent_of_the_mean_size": 15.6, "mean_absolute_difference_in_changes_between_members_as_percent_of_their_mean_size": 10.7}, "HSE06-D3 against r²SCAN+rVV10": {"on_each_member's_sign": {"agree": 4, "disagree": 0}, "on_each_pair's_order": {"agree": 6, "disagree": 0}, "mean_difference": -0.15, "mean_absolute_difference_as_percent_of_the_mean_size": 7.9, "mean_absolute_difference_in_changes_between_members_as_percent_of_their_mean_size": 11.0}, "ωB97M-V against r²SCAN+rVV10": {"on_each_member's_sign": {"agree": 4, "disagree": 0}, "on_each_pair's_order": {"agree": 5, "disagree": 0, "too_close_to_tell": 1}, "mean_difference": -0.0675, "mean_absolute_difference_as_percent_of_the_mean_size": 3.8, "mean_absolute_difference_in_changes_between_members_as_percent_of_their_mean_size": 8.5}}}]}